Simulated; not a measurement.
{"formula": "Ta3Nb4Ni6", "space_group": "R-3m", "property": "orbital make-up of the electronic states", "method": {"name": "r²SCAN, with Löwdin's projections of the states", "program": "our DFT code", "known_error": "In our tests on 61 crystals, our DFT code and VASP agreed within 0.05 eV on a centre and 1 point on a share nine times in ten, but another choice of orbitals often changes a share by 10 to 60% of itself, and typically moves a centre by 0.1 eV, or by 0.3 for an early metal's d and 0.7 for a metal's p."}, "notes": ["Our DFT code projects the states on free atoms' orbitals, made orthogonal by Löwdin's method, and our own script averages over energy, so counts and shares are approximate.", "A shell's centre is the mean energy of the middle 80% of its filled states, over all its element's atoms, and its marks are the means around their 10% and 90% points. Its count includes its share of the bonds, so a formally empty shell has one too.", "Energies are from the Fermi level, and states are counted down to −12 eV, or −17 for Ta 5d and Nb 4d. A shell may have gaps between its marks, so its centre is a mean and needn't be a level. Weight in a distant band can pull a mark far out, and the centre too.", "Densities of states are of both spins, and are converged to about 5%, except beside narrow peaks and in dips. Those at the Fermi level are averaged over about 0.1 eV, so beside a steep edge they take in its tail.", "The rest of the states lies in shells that aren't named, such as most elements' outer s, or in no orbital, as between the atoms. Most metals' empty p shells aren't projected on, so their neighbours' counts and shares take in part of that weight.", "These states are calculated without spin–orbit coupling, which would split Ta 5d."], "values": {"filled_shells": {"Ta 5d": {"electrons_per_atom": 4.1, "centre_eV": -2.47, "lower_mark_eV": -4.6, "upper_mark_eV": -0.4}, "Nb 4d": {"electrons_per_atom": 4.3, "centre_eV": -2.31, "lower_mark_eV": -4.7, "upper_mark_eV": -0.4}, "Ni 3d": {"electrons_per_atom": 8.7, "centre_eV": -2.45, "lower_mark_eV": -3.9, "upper_mark_eV": -1.0}}, "states_at_the_fermi_level_per_eV_per_atom": 1.03, "mean_states_per_eV_per_atom_in_ranges_from_the_fermi_level": {"−1.5 to 0 eV": 1.11, "−0.3 to 0 eV": 1.1, "0 to 0.3 eV": 0.92, "0 to 1.5 eV": 0.79}, "shares_at_the_fermi_level_percent": {"Ni 3d": 37, "Nb 4d": 33, "Ta 5d": 21, "the rest": 9}, "states_at_the_fermi_level_per_eV_per_atom_of_its_element": {"Ta 5d": 0.96, "Nb 4d": 1.09, "Ni 3d": 0.82}}, "structure": {"cell": {"a": 4.914, "c": 26.626}, "sites": [["Ta", "3a", 0, 0, 0], ["Ta", "6c", 0, 0, 0.1646], ["Nb", "6c", 0, 0, 0.3468], ["Nb", "6c", 0, 0, 0.4518], ["Ni", "18h", 0.1637, 0.8363, 0.7452]], "relaxed_in": "r²SCAN", "starting_structure": "a guess, made by putting other elements into another crystal's structure, and relaxing or resizing it with learned potentials"}, "ground_state": {"method": "r²SCAN", "program": "our DFT code", "energy_above_hull_meV_per_atom": 2, "magnetic_order": "none"}, "notes_on_the_results": {"notes": ["Within 1.5 eV of the Fermi level the density of states, per eV and atom and averaged over about 0.1 eV, is highest (2.13) at the lower end of that range. Within 1.5 eV of the Fermi level it is lowest (0.50) at +1.30 eV."]}, "run_times": {"this_property": ["Our DFT code, r²SCAN single point with density of states (13 atoms, 9×9×9 k-mesh, 16×16×16 k-mesh for the density of states): 52 s on 16 vCPUs (AMD EPYC)."]}}